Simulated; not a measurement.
{"series": "Single impacts of Xe at 6.8 eV on bare Pt(111), aimed at point 11 of an evenly scattered sequence", "what_changes": "the angle from the normal", "about": "These values are gathered from the members' own records, and the series may have further members that aren't given here. A pair of members is compared in the methods that have both. The methods disagree on it if two put it in opposite orders, each by more than any stated margin, and it's otherwise too close to tell if one is within that margin. Signs are counted likewise. A percentage is null where the mean size is within the margin. Agreement between methods doesn't show that they're right.", "quantities": [{"quantity": "the share of its energy that the projectile takes away, in %", "methods_and_checks": ["Each value is from one trajectory of a neutral atom into a slab at rest, by Born–Oppenheimer dynamics in VASP in the functional that is named. In r²SCAN this method passed our check against measured scattering and trapping of noble gases on Pt and W, which doesn't test damage or sputtering. The periodic cells are small, which can change what leaves and the damage. Such cells were tested against much larger ones with Ar, on a learned potential. Where either cell lost an atom off its top, both lost as many in about 70%. The counts of broken bonds differed by 28% of their mean. Bonds are judged by distance."], "members": [{"member": "30°", "note": "In r²SCAN: The Xe is reflected, and keeps 2.26 eV (33.3% of its energy). Nothing else leaves within 390 fs. No bond is left broken or new.", "r²SCAN": 33.3}, {"member": "45°", "note": "In r²SCAN: The Xe is reflected, and keeps 3.65 eV (53.6% of its energy). Nothing else leaves within 400 fs. No bond is left broken or new.", "r²SCAN": 53.6}]}, {"quantity": "the projectile's greatest depth beneath the host's highest atom, in Å", "methods_and_checks": ["Each value is from one trajectory of a neutral atom into a slab at rest, by Born–Oppenheimer dynamics in VASP in the functional that is named. In r²SCAN this method passed our check against measured scattering and trapping of noble gases on Pt and W, which doesn't test damage or sputtering."], "members": [{"member": "30°", "r²SCAN": -1.74}, {"member": "45°", "r²SCAN": -1.86}]}, {"quantity": "the greatest kinetic energy of any of the slab's atoms, in eV", "methods_and_checks": ["Each value is from one trajectory of a neutral atom into a slab at rest, by Born–Oppenheimer dynamics in VASP in the functional that is named. In r²SCAN this method passed our check against measured scattering and trapping of noble gases on Pt and W, which doesn't test damage or sputtering."], "members": [{"member": "30°", "r²SCAN": 2.63}, {"member": "45°", "r²SCAN": 1.66}]}, {"quantity": "the potential energy at the step with the greatest force on the projectile, in eV", "methods_and_checks": ["Single points in VASP on structures from one r²SCAN trajectory for each member, counted from the slab at rest and the projectile far away. All the methods share those structures, and what an impact leaves is partly chance, so their agreement doesn't make a jump between members a trend. No such energy has been checked against a measurement."], "members": [{"member": "30°", "r²SCAN": 4.03, "r²SCAN+rVV10": 3.69, "PBEsol": 3.39, "RPBE": 4.92}, {"member": "45°", "r²SCAN": 3.05, "r²SCAN+rVV10": 2.72, "PBEsol": 2.48, "RPBE": 3.89}], "agreement": {"margin": 0.2, "all methods": {"on_each_member's_sign": {"agree": 2, "disagree": 0}, "on_each_pair's_order": {"agree": 1, "disagree": 0}}, "r²SCAN+rVV10 against r²SCAN": {"on_each_member's_sign": {"agree": 2, "disagree": 0}, "on_each_pair's_order": {"agree": 1, "disagree": 0}, "mean_difference": -0.335, "mean_absolute_difference_as_percent_of_the_mean_size": 9.5, "mean_absolute_difference_in_changes_between_members_as_percent_of_their_mean_size": 1.0}, "PBEsol against r²SCAN": {"on_each_member's_sign": {"agree": 2, "disagree": 0}, "on_each_pair's_order": {"agree": 1, "disagree": 0}, "mean_difference": -0.605, "mean_absolute_difference_as_percent_of_the_mean_size": 17.1, "mean_absolute_difference_in_changes_between_members_as_percent_of_their_mean_size": 7.1}, "RPBE against r²SCAN": {"on_each_member's_sign": {"agree": 2, "disagree": 0}, "on_each_pair's_order": {"agree": 1, "disagree": 0}, "mean_difference": 0.865, "mean_absolute_difference_as_percent_of_the_mean_size": 24.4, "mean_absolute_difference_in_changes_between_members_as_percent_of_their_mean_size": 5.1}}}]}